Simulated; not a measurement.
{"formula": "La3Al2Sn4", "space_group": "C2/m", "property": "orbital make-up of the electronic states", "method": {"name": "r²SCAN, with Löwdin's projections of the states", "program": "our DFT code", "known_error": "In our tests on 61 crystals, our DFT code and VASP agreed within 0.05 eV on a centre and 1 point on a share nine times in ten, but another choice of orbitals often changes a share by 10 to 60% of itself, and typically moves a centre by 0.1 eV, or by 0.3 for an early metal's d and 0.7 for a metal's p."}, "notes": ["Our DFT code projects the states on free atoms' orbitals, made orthogonal by Löwdin's method, and our own script averages over energy, so counts and shares are approximate.", "A shell's centre is the mean energy of the middle 80% of its filled states, over all its element's atoms, and its marks are the means around their 10% and 90% points. Its count includes its share of the bonds, so a formally empty shell has one too.", "Energies are from the Fermi level, and states are counted down to −12 eV, or −17 for La 5d, Al 3p, Sn 5s and Sn 5p. A shell may have gaps between its marks, so its centre is a mean and needn't be a level. Weight in a distant band can pull a mark far out, and the centre too.", "Densities of states are of both spins, and are converged to about 5%, except beside narrow peaks and in dips. Those at the Fermi level are averaged over about 0.1 eV, so beside a steep edge they take in its tail.", "The rest of the states lies in shells that aren't named, such as most elements' outer s, or in no orbital, as between the atoms. Most metals' empty p shells aren't projected on, so their neighbours' counts and shares take in part of that weight.", "The d shell of La is wide enough to take in part of the neighbours' states, so its weight in the filled states and at the Fermi level can be too high.", "The f shell of La is empty in the free atom, so its count is mixed in from other states, and its weight in the filled states and at the Fermi level depends much on the projection.", "These states are calculated without spin–orbit coupling, which would split Sn 5p."], "values": {"filled_shells": {"La 5d": {"electrons_per_atom": 2.2, "centre_eV": -2.15, "lower_mark_eV": -6.8, "upper_mark_eV": -0.3}, "La 4f": {"electrons_per_atom": 0.1, "centre_eV": -1.56, "lower_mark_eV": -4.7, "upper_mark_eV": -0.1}, "Al 3p": {"electrons_per_atom": 2.0, "centre_eV": -3.78, "lower_mark_eV": -8.4, "upper_mark_eV": -1.1}, "Sn 5s": {"electrons_per_atom": 1.3, "centre_eV": -7.85, "lower_mark_eV": -9.5, "upper_mark_eV": -3.6}, "Sn 5p": {"electrons_per_atom": 2.7, "centre_eV": -2.83, "lower_mark_eV": -5.9, "upper_mark_eV": -1.0}}, "states_at_the_fermi_level_per_eV_per_atom": 0.49, "mean_states_per_eV_per_atom_in_ranges_from_the_fermi_level": {"−1.5 to 0 eV": 0.46, "−0.3 to 0 eV": 0.42, "0 to 0.3 eV": 0.54, "0 to 1.5 eV": 0.9}, "shares_at_the_fermi_level_percent": {"La 5d": 43, "Sn 5p": 23, "Al 3p": 10, "La 4f": 9, "Sn 5s": 6, "the rest": 9}, "states_at_the_fermi_level_per_eV_per_atom_of_its_element": {"La 5d": 0.64, "La 4f": 0.13, "Al 3p": 0.23, "Sn 5s": 0.067, "Sn 5p": 0.26}}, "structure": {"cell": {"a": 12.116, "b": 4.639, "c": 9.578, "beta": 112.51}, "sites": [["La", "2a", 0, 0, 0], ["La", "4i", 0.3756, 0, 0.3118], ["Al", "4i", 0.3162, 0, 0.6632], ["Sn", "4i", 0.0928, 0, 0.3953], ["Sn", "4i", 0.2915, 0, 0.9369]], "relaxed_in": "r²SCAN", "starting_structure": "a guess, made by putting other elements into a known structure and scaling its cell"}, "ground_state": {"method": "r²SCAN", "program": "our DFT code", "energy_above_hull_meV_per_atom": 66, "magnetic_order": "none"}, "notes_on_the_results": {"notes": ["Within 1.5 eV of the Fermi level the density of states, per eV and atom and averaged over about 0.1 eV, is highest (2.23) at the upper end of that range. Within 1.5 eV of the Fermi level it is lowest (0.29) at −0.90 eV."]}, "run_times": {"this_property": ["Our DFT code, r²SCAN single point with density of states (9 atoms, 8×8×8 k-mesh, 15×15×15 k-mesh for the density of states): 90 s on 16 vCPUs (AMD EPYC)."]}}